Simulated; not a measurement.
{"formula": "TaRuS4", "space_group": "Pmn2_1", "property": "magnetic ground state among collinear orders", "method": {"name": "r²SCAN+rVV10", "program": "dft", "known_error": "On metals with no moment on V to Ni or in an f shell in our tests, it told rightly whether a magnet has a net moment or is an antiferromagnet in 4 of 7, gave moments to 7 of 18 that have no magnetic order, and made weak magnets' moments several times too large."}, "notes": ["The moments are spins alone, and a site's is that within a sphere whose radius is about 0.4 of its atom's shortest bond.", "A label such as Ru1 counts that element's sites, in the structure's order.", "The values with spin–orbit coupling rest on a further run, with no atom moved and the spins started along c. All the others leave it out.", "The magnetic orders were compared without spin–orbit coupling, which is strong on Ru, and can change which is lowest.", "r²SCAN+rVV10 can give a metal moments that are too large, or that the real one lacks, and can choose the wrong order."], "caution": "Some of these results are doubtful; see the notes after them.", "values": {"magnetic_order": "antiferromagnetic", "kind_of_order_is_decided_in_this_method": false, "net_moment_μB_per_formula_unit": 0.0, "site_moments_μB": {"Ru1": [0.56, -0.56], "Ru2": [0.58, -0.58], "S1": [0.05, -0.05], "S6": [0.06, -0.06], "S7": [0.06, -0.06], "S8": [0.05, -0.05]}, "with_spin_orbit": {"sizes_of_spin_moments_μB": {"Ru": 0.57}}, "without_it_on_the_same_k_points": {"sizes_of_spin_moments_μB": {"Ru": 0.58}}, "list_of_orders": [{"order": "the ground state's order (spins opposed in none of the Ru1–Ru1 pairs at 3.36 Å, none of the Ru1–Ru2 pairs at 3.63 Å, all at 6.20 Å and none at 8.41 Å)", "energy_meV_per_magnetic_atom": -3.2}, {"order": "spins opposed in none of the Ru1–Ru1 pairs at 3.36 Å, none of the Ru1–Ru2 pairs at 3.63 Å, all at 6.20 Å and all at 8.41 Å", "energy_meV_per_magnetic_atom": -3.2}, {"order": "spins opposed in none of the Ru1–Ru1 pairs at 3.36 Å, none of the Ru1–Ru2 pairs at 3.63 Å, none at 6.20 Å and all at 8.41 Å", "energy_meV_per_magnetic_atom": -3.0}, {"order": "parallel spins", "energy_meV_per_magnetic_atom": 0}, {"order": "spins opposed in all of the Ru1–Ru1 pairs at 3.36 Å, half of the Ru1–Ru2 pairs at 3.63 Å, all at 6.20 Å and half at 8.41 Å", "energy_meV_per_magnetic_atom": 74}]}, "structure": {"cell": {"a": 3.358, "b": 11.454, "c": 11.802}, "sites": [["Ru", "2a", 0, 0.0411, 0], ["Ru", "2a", 0, 0.2392, 0.4885], ["Ta", "2a", 0, 0.5535, 0.9943], ["Ta", "2a", 0, 0.7515, 0.4946], ["S", "2a", 0, 0.056, 0.3901], ["S", "2a", 0, 0.1915, 0.8577], ["S", "2a", 0, 0.3562, 0.1079], ["S", "2a", 0, 0.3893, 0.6311], ["S", "2a", 0, 0.5541, 0.3822], ["S", "2a", 0, 0.7009, 0.8557], ["S", "2a", 0, 0.8583, 0.0985], ["S", "2a", 0, 0.8994, 0.6332]], "relaxed_in": "r²SCAN+rVV10", "starting_structure": "a guess, made by putting other elements into another crystal's structure, and relaxing or resizing it with learned potentials"}, "ground_state": {"method": "r²SCAN+rVV10", "program": "dft", "energy_above_hull_meV_per_atom": 85}, "notes_on_the_results": {"notes": ["By their coarse meshes of k-points, the list's energies can be several meV off.", "The magnetic order is undecided, since the lowest states are too close to rank with confidence. One of them has a net moment of 0.4 μB per formula unit, and the values are for another. Spins are parallel out to 5.98 Å, and opposed in all of the Ru1–Ru2 pairs at 6.20 Å and in all of the Ru1–Ru1 pairs at 6.21 Å. The spins form alternating (001) layers, 5.9 Å apart.", "This is the lowest state found from 15 collinear starts. The list's distances and energies, per Ru, are from rougher runs with fewer k-points, on the structure relaxed from parallel spins. With the two compared states relaxed and with the full k-points, this state lies 2.7 meV per Ru below parallel spins. The list leaves out further states, from −1.3 up.", "The ground state's bands, in r²SCAN+rVV10, touch or overlap only slightly, and that functional can close a real gap."]}}